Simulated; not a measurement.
{"reaction": "Al(CH3)3 + Si(OCH3)(OSiH3)3 → Al(OSi(OSiH3)3)(CH3)2 + C2H6", "site": "Si(OCH3)(OSiH3)3 stands for a methoxy group. The surface is silica.", "what": "Exchange. It breaks Al–C and C–O, and makes Al–O and C–C.", "about": "In area-selective deposition, unwanted growth often starts at a few sites or flaws of the surface that should stay bare. This is one first reaction at such a site, of a precursor, a fragment of one, an inhibitor, a co-reactant or a by-product. The second reactant is a small molecule that stands for one site of a surface, and its other groups only cap the bonds that would go on into the solid. It's free in the gas, so it lacks the solid's stiffness, crowding and neighbouring sites, and a cap that bends round and binds can set a value or a trend. Each molecule is taken as a monomer, though some dimerise, as many of Al's do. The entropies and rates are those of two free molecules, so they don't give a chance of sticking to a surface. The reaction was listed by rule, so the same pair may react faster in another way, and its molecules may never have been made. A complex may be held by a cap, and needn't be the lowest. Formulas show which atoms were joined at the start, and no multiple bonds.", "method": {"program": "PySCF 2.15.1, in Gaussian basis sets with density fitting. Elements beyond Kr have scalar-relativistic core potentials, and lighter ones no relativity.", "search": "The learned potential OrbMol-v2 searched each molecule's shapes, conformers and spins. It sought the path from random guesses with the bonds half made, and by drawing the free molecules together, and followed each saddle down on both sides. Isomers of one complex are taken to interconvert freely.", "structures": "The lowest few forms of each molecule and the lowest path's saddles were relaxed in ωB97X-D3(BJ), in def2-TZVP with def2-SVP on C and H. So were that path's intermediates, and the reactants' complex and the deepest one where the potential binds them by over 34 kJ/mol, in one whole spin. That functional also gave the harmonic vibrations (by finite differences), the dipoles, the Mayer bond orders and the Hirshfeld charges, whose free atoms are spherical, spin-restricted Hartree–Fock ones.", "energies": "Single points on those structures in def2-TZVPD, with no counterpoise correction. ωB97M-V is the main method, and each molecule has the spin that is lowest in it. Open shells are unrestricted, and so is a singlet saddle, pair's complex or molecule with a partly filled d shell, where ωB97X-D3(BJ) finds that lower. Those states were tested for stability only in that functional, from which the others start. The d⁰ molecules of Cr, Ru and Os were tested too, unless a doubt says otherwise, but are taken as open shells only where all four functionals prefer that by 8 kJ/mol or more, since exact exchange favours it. Other singlet molecules are restricted and untested. r²SCAN has no exact exchange, and usually puts barriers too low. Spin–orbit coupling is left out, but for the levels of free O, OH and halogen atoms, which are from separate first-order PBE0 runs in our DFT code.", "thermal_terms": "Ideal gases at 1 bar, of rigid rotors with unscaled harmonic vibrations, each in one conformer. The entropy of modes under about 100 cm⁻¹ is damped by Grimme's formula. All the methods share these terms.", "rates": "Transition-state theory from the free reactants over each saddle, with Eckart's tunnelling. That is in series with their meeting, as hard spheres 5 Å across, and with the products' parting, by detailed balance with such a meeting (or for a single product, with its falling apart at kT/h). They're forward rates, in the limit of high pressure, with any complex in a steady state. An error of 10 kJ/mol changes one eightfold at 300 °C. The shared entropies' error can be tenfold too, and isn't in the spread."}, "known_errors": ["Against measurements on small molecules, ωB97M-V missed three of our five marks. Its reaction enthalpies are off by 7 kJ/mol on average (8%) in 27 cases with no transition metal, which passed, and by 20 (24%) in 14 with one, which missed. Its 16 rates of abstraction are off threefold on average, which passed. Its 12 other rates are off twentyfold, and their changes between like cases by 106%, which missed. The worst are its only two of transition metals: Ti(NMe2)4 with NH3 is ten million times too slow, for no known reason, and Fe(CO)4 with H2, which changes spin, 20,000 times too fast. Its 20 activation energies are off by 7 kJ/mol (42%), which missed. In that order CCSD(T), which lacks that Ti case, is off by 6%, 16%, elevenfold, eightfold and 21%. Four more cases have no calculated rate. Nearly all the rates are of silanes and germanes, and none is of Mo, W, Ru, Rh or Ir, nor of an exchange between centres, a silylation, an addition to an oxo or a transfer of O.", "In 47 random cases with a rate, most of them small, a separate search from other random starts gave one over ten times higher in 1 (2%), by 300,000 times, and over ten times lower in 2.", "DFT refines only the potential's lowest saddle for a stage, unless that fails. ", "No site's model was checked against a measurement on a surface. So a small difference between two sites may be chance."], "molecules": {"Al(CH3)3": {"spin": "singlet", "reacting_bonds": ["Al–C 1.96 Å, order 1.05"], "dipole_D": 0.01, "symmetry_number": 6}, "Si(OCH3)(OSiH3)3": {"spin": "singlet", "reacting_bonds": ["C–O 1.42 Å, order 0.87"], "charges_e": ["C -0.02"], "dipole_D": 1.13, "symmetry_number": 1}, "Al(OSi(OSiH3)3)(CH3)2": {"spin": "singlet", "reacting_bonds": ["Al–O 1.73 Å, order 1.01"], "charges_e": ["Al +0.56"], "dipole_D": 1.75, "symmetry_number": 1}, "C2H6": {"spin": "singlet", "reacting_bonds": ["C–C 1.53 Å, order 1.09"], "charges_e": ["C -0.12"], "dipole_D": 0.0, "symmetry_number": 6}}, "reaction_enthalpy_at_298_K_kJ_mol": {"ωB97M-V": -220.8, "PW6B95-D3(BJ)": -227.9, "PBE0-D3(BJ)": -220.4, "r²SCAN-D4": -225.9, "range": "7.5 kJ/mol, 3% of their mean size", "signs": "agree"}, "of_which_zero_point_kJ_mol": 10.4, "reaction_entropy_at_298_K_J_mol_K": -63.8, "ωB97M-V_reaction_free_energy_at_1_bar_kJ_mol": {"100 °C": -198.0, "200 °C": -193.2, "300 °C": -188.5, "400 °C": -183.9}, "paths": [{"whole_spin": "singlet", "tries": 224, "path": "The lowest found. A lower one may exist.", "stages": [{"saddle_between": "the reactants' complex and the products' complex, by descents on the potential, whose saddle is like this one", "imaginary_mode_cm-1": "682i", "enthalpy_over_the_free_reactants_at_298_K_kJ_mol": {"ωB97M-V": 163.7, "PW6B95-D3(BJ)": 149.4, "PBE0-D3(BJ)": 160.0, "r²SCAN-D4": 135.6, "range": "28.1 kJ/mol, 18% of their mean size", "signs": "agree"}, "of_which_zero_point_kJ_mol": 1.5, "entropy_at_298_K_J_mol_K": -206.0, "parting": ["Al–C 2.09 Å, order 0.71", "C–O 2.18 Å, order 0.22"], "forming": ["Al–O 1.80 Å, order 0.69", "C–C 2.42 Å, order 0.40"], "other_bonds_between_the_two": ["Al–C 2.74 Å, order 0.15"], "charge_on_the_first_reactants_atoms_e": -0.11, "structure_Å": "Al 0.00 0.00 0.00; C 1.21 0.42 1.66; H 0.30 0.09 2.20; H 2.00 -0.29 1.95; H 1.43 1.43 2.00; C -1.03 1.62 -0.44; H -0.43 2.51 -0.66; H -1.72 1.89 0.38; H -1.66 1.44 -1.33; C -1.02 -1.64 0.40; H -1.61 -1.55 1.33; H -0.41 -2.55 0.51; H -1.75 -1.85 -0.40; C 2.47 1.15 -0.28; H 3.11 0.97 0.59; H 2.91 0.90 -1.24; H 1.82 2.03 -0.26; O 1.25 -0.37 -1.24; Si 2.09 -1.72 -1.49; O 2.62 -2.34 -0.09; Si 2.32 -3.58 0.95; H 3.59 -4.31 1.20; H 1.81 -3.04 2.23; H 1.32 -4.52 0.37; O 1.22 -2.84 -2.27; Si -0.27 -3.07 -2.94; H -1.00 -1.78 -3.02; H -1.03 -4.04 -2.11; H -0.08 -3.63 -4.30; O 3.39 -1.33 -2.38; Si 4.28 -2.16 -3.49; H 3.52 -2.30 -4.76; H 5.53 -1.39 -3.73; H 4.62 -3.51 -2.97"}], "lowest_complexes_found": [{"what": "the reactants' complex", "enthalpy_over_the_free_reactants_at_298_K_kJ_mol": {"ωB97M-V": -79.2, "PW6B95-D3(BJ)": -82.2, "PBE0-D3(BJ)": -75.0, "r²SCAN-D4": -76.3, "range": "7.2 kJ/mol, 9% of their mean size", "signs": "agree"}, "entropy_at_298_K_J_mol_K": -210.0, "parting": ["Al–C 1.98 Å, order 1.08", "C–O 1.45 Å, order 0.82"], "forming": ["Al–O 2.01 Å, order 0.38", "C–C 3.33 Å, order 0.00"], "charge_on_the_first_reactants_atoms_e": -0.25}]}], "rates": {"°C": [100, 200, 300, 400], "log10_rate_constant_cm3_per_molecule_and_s": {"ωB97M-V": [-39.9, -34.8, -31.4, -29.0], "PW6B95-D3(BJ)": [-37.9, -33.2, -30.1, -27.9], "PBE0-D3(BJ)": [-39.4, -34.4, -31.1, -28.7], "r²SCAN-D4": [-36.0, -31.7, -28.9, -26.8], "range": [3.9, 3.1, 2.5, 2.2]}, "ωB97M-V_log10_chance_per_collision": [-30.4, -25.3, -22.0, -19.6], "ωB97M-V_limited_at_300_°C_by": "a saddle", "ωB97M-V_tunnelling_factor_at_the_highest_saddle": [1.4, 1.2, 1.1, 1.1]}, "doubts": ["Some of these results are doubtful; see the notes after them."], "notes_on_the_results": {"doubts": ["In the product the new group has bent back and binds the metal again (Al–H 2.10 Å, order 0.17), which lowers its enthalpy and entropy. A surface may not allow that, unless it's by a neighbouring group of the site itself."]}, "run_times": ["search over shapes, conformers and spins, with the learned potential OrbMol-v2, 3 runs (8 to 21 atoms): 12 to 102 s each on 4 vCPUs (AMD EPYC).", "ωB97X-D3(BJ) relaxations and vibrations, and single points in four functionals, in PySCF, 2 runs (8 to 13 atoms): 34 to 320 s each on 4 vCPUs (AMD EPYC).", "ωB97X-D3(BJ) relaxations and vibrations, and single points in four functionals, in PySCF, 2 runs (21 to 26 atoms): 1,387 to 4,273 s each on 16 vCPUs (AMD EPYC).", "search over shapes, conformers and spins, with the learned potential OrbMol-v2 (26 atoms): 172 s on 16 vCPUs (AMD EPYC).", "search for a reaction's path, with the learned potential OrbMol-v2, 2 runs (34 atoms): 1,127 to 2,771 s each on 16 vCPUs (AMD EPYC, Intel Xeon).", "ωB97X-D3(BJ) saddle search and vibrations, and single points in four functionals, in PySCF (34 atoms): 3,476 s on 32 vCPUs (AMD EPYC).", "ωB97X-D3(BJ) relaxation of a complex, its vibrations, and single points in four functionals, in PySCF (34 atoms): 3,464 s on 32 vCPUs (Intel Xeon)."]}